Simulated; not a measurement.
{"formula": "Sc5AlSb2", "space_group": "I4/mcm", "property": "Bader charges", "method": {"name": "r²SCAN, with Bader's analysis of the density", "program": "our DFT code", "known_error": "In our tests on over 100 crystals, our DFT code's and VASP's mean charges of an element differed by 0.01 e in the median, and by about 0.3 e at most, in perchlorates, where our DFT code's match a calculation with all the electrons."}, "notes": ["Sites are numbered by element in the order of the structure's list, and are given only where an element's atoms differ by 0.05 e or more.", "A Bader charge is not an oxidation state: in a salt it's usually smaller, and in an alloy it also counts how the atoms share the space.", "Our own script averages the atoms' charges, and gives any maximum of the density on a bond between two like atoms of a non-metal or metalloid to those atoms.", "Electrons between the atoms, as in an electride, count as an atom's unless the density has a maximum there.", "The values leave out spin–orbit coupling.", "The remaining notes are on the crystal's structure and ground state.", "r²SCAN can give a metal moments that are too large, or that the real one lacks, and can choose the wrong order."], "structure": {"cell": {"a": 11.205, "c": 5.677}, "sites": [["Sc", "4b", 0, 0.5, 0.25], ["Sc", "16k", 0.0781, 0.2148, 0], ["Al", "4a", 0, 0, 0.25], ["Sb", "8h", 0.161, 0.661, 0]], "relaxed_in": "r²SCAN", "starting_structure": "a guess, made by putting other elements into another crystal's structure, and relaxing or resizing it with learned potentials"}, "values": {"mean_charges_e": {"Sc": 1.24, "Al": -1.88, "Sb": -2.15}, "charges_of_unlike_sites_e": {"Sc1": 1.06, "Sc2": 1.28}, "mean_basin_volumes_Å3": {"Sc": 14.1, "Al": 30.0, "Sb": 38.7}}, "ground_state": {"method": "r²SCAN", "program": "our DFT code", "energy_above_hull_meV_per_atom": 0, "magnetic_order": "ferromagnetic"}, "run_times": {"this_property": ["Our DFT code, r²SCAN single point with Bader charges (16 atoms, 320 k-points, spin-polarised): 23 s on 16 vCPUs (AMD EPYC)."]}}